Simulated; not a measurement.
{"formula": "Sr6Ga2RuO12", "space_group": "C2/m", "property": "dielectric response", "method": {"name": "PBEsol+U (U = 3.5 eV on Ru) perturbation theory, at 0 K", "program": "dft", "known_error": "In our tests of PBEsol on magnetic insulators, nearly all with a U, the electronic permittivity was typically 17% above the measured one (17 crystals, whose mean errors ran from 5 to 40%), and the static one typically 15% off, mostly too high, and at worst by about 43% (19, many measured at room temperature), but no tested crystal had a moment on a 4d or 5d metal."}, "notes": ["The remaining notes are on the crystal's structure and ground state.", "r²SCAN can choose the wrong magnetic order, or give one to a crystal that really has none."], "caution": "The crystal's structure or ground state is in some doubt; see the notes after the results.", "values": {"static_permittivity": null, "electronic_permittivity": null, "ionic_permittivity": null, "refractive_index": null, "principal_refractive_indices": null, "birefringence": null, "reflectance_below_the_gap": null, "electronic_polarisability_Å3_per_formula_unit": null, "static_permittivity_tensor": null, "electronic_permittivity_tensor": null, "born_charges_e": null, "infrared_active_frequencies_cm-1": null, "permittivity_that_each_adds": null, "other_optical_frequencies_cm-1": null, "highest_polar_longitudinal_frequency_cm-1": null}, "structure": {"cell": {"a": 16.57, "b": 5.521, "c": 6.813, "beta": 113.8}, "sites": [["Sr", "4i", 0.1244, 0, 0.7182], ["Sr", "4i", 0.2196, 0, 0.2877], ["Sr", "4i", 0.4522, 0, 0.7078], ["Ga", "4i", 0.3301, 0, 0.999], ["Ru", "2a", 0, 0, 0], ["O", "4e", 0.25, 0.25, 0], ["O", "4i", 0.0522, 0, 0.3137], ["O", "4i", 0.2855, 0, 0.6819], ["O", "4i", 0.3907, 0, 0.3169], ["O", "8j", 0.0808, 0.2445, 0.9995]], "relaxed_in": "r²SCAN", "starting_structure": "a guess, made by putting other elements into another crystal's structure, and relaxing or resizing it with learned potentials"}, "ground_state": {"method": "r²SCAN", "program": "dft", "energy_above_hull_meV_per_atom": 17, "magnetic_order": "antiferromagnetic"}, "notes_on_the_results": {"notes": ["No permittivity is given. In r²SCAN the gap is under 0.3 eV, so the crystal was relaxed again in PBEsol+U, with a U of 3.5 eV on Ru. These results are for that crystal, and the structure that is given is the one from which it began. The new cell is 1.3% smaller, and its gap on the k-mesh is 0.04 eV. In PBEsol+U the crystal has no gap, so it screens a steady field completely.", "The remaining notes are on the crystal's structure and ground state.", "In its magnetic order, a distortion strains the crystal by up to 0.7% and shifts atoms by up to 0.04 Å, which is averaged out in the structure that is given.", "Without a U, the gap in r²SCAN of a compound with moments on an open d shell can be several times too narrow.", "The ground state leaves out spin–orbit coupling, which is strong on Ru, and can change or remove the moments, and with them the order and any gap."]}, "run_times": {"this_property": ["PBEsol+U single point, 7 runs (42 atoms, spin-polarised): from 14 s (3×3×3 k-mesh) to 1.7 min (180 k-points) on 16 vCPUs, summing to 3.4 min.", "PBEsol+U search for the lowest filling of the orbitals (42 atoms, 8 k-points, spin-polarised, light settings): 8.1 min on 4 vCPUs (AMD EPYC).", "PBEsol+U relaxation, 2 runs (42 atoms, spin-polarised): 51 s (48 k-points, 5 steps) and 62 s (100 k-points, 2 steps) on 16 vCPUs (AMD EPYC).", "PBEsol+U single point with band energies (42 atoms, 180 k-points, bands at 250 k-points, spin-polarised): 2.7 min on 16 vCPUs (AMD EPYC).", "Together these used 2.7 vCPU-hours."]}}